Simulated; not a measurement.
{"material": "P6₃/mmc WS₂(0001) on P3₁21 AlPO₄(0001)", "family": "junctions of semiconductors and insulators", "design": {"substrate": "AlPO4", "film": "WS2", "fit": 1}, "method": "One abrupt interface between two stoichiometric slabs in vacuum, at 0 K, with the film strained to the substrate. Indices are on the axes of each space group's standard setting. Each crystal was relaxed beforehand in r²SCAN+rVV10 in VASP. The learned potential PET-MAD ranked its faces and endings, and with D3 chose the arrangement, and but for magnetic metals and some other magnets set the film's thinning and inner displacements and each slab's far face, which DFT holds as they are. r²SCAN+rVV10 in our DFT code (PAW, 480 eV, dipole correction) relaxed up to 6 Å on each side of the interface, and the same atoms of each slab alone, for up to three pairs of endings. The values are those of the pair with the highest work of separation less the cost of its two cuts, which is the potential's less what the bare slabs gain in DFT. Band edges are those of the unstrained bulk crystals in HSE06, plus any spin–orbit shift from r²SCAN in VASP, lined up by the atoms' potentials in each slab's middle, and followed to the interface along any field there.", "check_against_measurements": {"summary": "The valence offsets were compared with published measurements on 103 pairs, whatever face was measured, and the conduction offsets on 40, many of them derived from measured gaps. They were 0.91 and 0.93 eV off (root mean square). Half of the valence offsets were within 0.38 eV, but 19 missed by over 1 eV, and the worst by 3.9 eV. Sorted afterwards, those with a face that is said to be made neutral by a partly filled plane, or with a warning of a field, did no better than predicting no change, and those with a gap of over 6 eV were about 1.2 eV off. The work and the dipole are unchecked. About a fifth of the library was added after this comparison: most of its magnets, ordered alloys and semimetals, every crystal of over 24 atoms, and those with Pr, Nd or a noble gas.", "properties": {"valence offset": {"bar": "missed, with a mean error in a change of 0.92 eV, against a bar of 0.35 and 1.76 for predicting no change", "least_change_taken_as_resolved": "0.95 eV"}, "conduction offset": {"bar": "missed, with a mean error in a change of 0.70 eV, against a bar of 0.35 and 1.42 for predicting no change", "least_change_taken_as_resolved": "0.95 eV"}}}, "warnings": ["Nothing tests how far the two crystals would react in time, or whether this interface could be grown. Other faces, endings or oxygen contents can give very different values."], "caution": "Some of these results are doubtful; see the notes after them.", "substrate": {"formula": "AlPO4", "space_group": "P3_121", "lattice_lengths_A": [4.892, 4.892, 10.883], "face": "(0001)", "cells_in_the_ending": 2, "outer_planes_before_relaxing": "Al, O₂ at 0.7 Å, O₂ at 1.3 Å, P₂ at 1.8 Å", "on_the_relaxed_bare_face": "each element's outermost atom lies at a depth of 0.0 Å for O, 0.7 Å for Al and 1.2 Å for P", "hse06_gap_eV": 7.84, "r2scan_rvv10_gap_without_spin_orbit_coupling_eV": 6.56, "spin_orbit_coupling_included": false, "bare_ionisation_energy_eV": 9.25, "bare_electron_affinity_eV": 1.41}, "film": {"formula": "WS2", "space_group": "P6_3/mmc", "lattice_lengths_A": [3.167, 3.167, 12.419], "face": "(0001)", "cells_in_the_ending": 1, "outer_planes_before_relaxing": "S, W at 1.6 Å", "on_the_relaxed_bare_face": "each element's outermost atom lies at a depth of 0.0 Å for S and 1.5 Å for W", "note": "The lattice lengths are the unstrained crystal's, and the bare levels the strained film's.", "hse06_gap_eV": 1.5, "r2scan_rvv10_gap_without_spin_orbit_coupling_eV": 1.11, "spin_orbit_coupling_included": true, "bare_ionisation_energy_eV": 5.61, "bare_electron_affinity_eV": 4.11}, "fit": "9 cells of WS₂(0001) on 4 of AlPO₄(0001), with [2-1-10] along [11-20], in 82.9 Å² and 252 atoms; the film is strained by +3.0% and +3.0% in the plane and −0.9% along its normal", "values": {"valence_offset_eV": 3.0, "conduction_offset_eV": -3.34, "work_of_separation_J_per_m2": 0.3, "shortest_distance_across_A": 2.71, "interface_dipole_eV": -0.64, "alignment": "straddling (type I), with the lower conduction edge in WS₂ and the higher valence edge in WS₂"}, "standard_errors": {}, "definitions": {"valence_offset_eV": "The film's valence edge less the substrate's.", "conduction_offset_eV": "The film's conduction edge less the substrate's.", "work_of_separation_J_per_m2": "The energy to part the interface into two relaxed slabs, with the film still strained.", "shortest_distance_across_A": "The shortest distance between an atom of the substrate and one of the film.", "interface_dipole_eV": "How far joining raises the film's levels against the substrate's, from where a common vacuum level puts them."}, "search": ["the learned potential PET-MAD, with D3's dispersion, relaxed 32 placings, and has a work of separation of 0.30 J/m² for this one", "AlPO₄(0001) is made neutral by a partly filled outer plane, and ends, before relaxing and in 2 cells of its face, in Al, O₂ at 0.7 Å, O₂ at 1.3 Å, P₂ at 1.8 Å", "WS₂ ends, before relaxing and in one cell of its face, in S, W at 1.6 Å"], "other_endings": [], "bonding": "shortest distance across 2.71 Å (S–Al, the film's atom first); contacts within 1.17 times their covalent radii and 0.7 Å of both atoms' shortest: none", "structure": {"cell_A": [[-9.784, 0.0, 0.0], [4.892, -8.473, 0.0], [0.0, 0.0, 60.48]], "symbols": "Al O O O O P P O O O O Al Al O O O O P P O O O O Al Al O O O O P P O O O O Al Al O O O O P P O O O O Al Al O O O O P P O O O O Al Al O O O O P P O O O O Al Al O O O O P P O O O O Al Al O O O O P P O O O O Al Al O O O O P P O O O O Al Al O O O O P P O O O O Al Al O O O O P P O O O O Al Al O O O O P P O O O O Al S W S S W S S W S S W S S W S S W S S W S S W S S W S S W S S W S S W S S W S S W S S W S S W S S W S S W S S W S S W S S W S S W S S W S S W S S W S S W S S W S S W S S W S S W S S W S S W S S W S S W S S W S S W S", "substrate_atoms": 144, "positions_from_the_learned_potential_A": [[1.74, -3.34, 9.2], [0.48, -3.97, 8.12], [-4.81, -4.04, 7.86], [-1.26, -5.64, 9.21], [-5.96, -5.86, 9.24], [-0.47, -4.42, 9.27], [-5.18, -4.5, 9.18], [-1.17, -3.16, 9.82], [-3.87, -7.63, 9.81], [0.85, -4.55, 10.35], [-4.12, -4.65, 10.3], [-1.2, -1.93, 11.04], [-3.58, -6.18, 10.99], [0.33, -1.72, 11.83], [-2.1, -5.99, 11.82], [-2.23, -2.43, 12.34], [-4.7, -6.68, 12.26], [1.26, -2.26, 12.9], [-3.62, -2.27, 12.92], [0.79, -3.62, 13.44], [-4.1, -3.62, 13.44], [-1.15, -5.51, 14.07], [-6.05, -5.51, 14.07], [-0.19, -4.24, 14.74], [-5.08, -4.24, 14.74], [-1.15, -2.96, 15.41], [-3.6, -7.2, 15.41], [0.79, -4.85, 16.04], [-4.1, -4.85, 16.04], [-1.13, -1.95, 16.56], [-3.57, -6.19, 16.56], [0.29, -1.74, 17.07], [-2.15, -5.98, 17.07], [-1.99, -2.48, 17.7], [-4.43, -6.72, 17.7], [1.32, -2.28, 18.37], [-3.57, -2.28, 18.37], [0.7, -3.76, 19.04], [-4.2, -3.76, 19.04], [-1.08, -5.36, 19.67], [-5.98, -5.36, 19.67], [-0.19, -4.24, 20.18], [-5.08, -4.24, 20.18], [-1.08, -3.11, 20.69], [-3.53, -7.35, 20.69], [0.7, -4.72, 21.33], [-4.2, -4.72, 21.33], [-1.13, -1.95, 22.0], [-3.57, -6.19, 22.0], [0.46, -1.76, 22.67], [-1.99, -5.99, 22.67], [-2.15, -2.49, 23.3], [-4.6, -6.73, 23.3], [-8.43, -2.13, 23.84], [-3.56, -2.18, 23.87], [0.81, -3.42, 24.43], [-4.12, -3.39, 24.61], [-1.17, -5.43, 24.89], [-5.98, -5.28, 24.79], [-0.33, -4.09, 25.49], [-5.31, -4.11, 25.81], [-1.49, -3.04, 26.28], [-3.29, -6.61, 26.44], [0.71, -4.73, 26.77], [-4.01, -4.32, 27.19], [-1.38, -2.21, 27.57], [-3.22, -5.7, 27.69], [-0.16, -2.76, 28.35], [-1.75, -5.26, 27.99], [-2.52, -2.48, 28.58], [-3.9, -6.21, 28.88], [-4.17, -2.79, 28.22], [4.19, -7.57, 9.2], [2.93, -8.21, 8.12], [-2.36, -8.27, 7.86], [-3.71, -1.41, 9.21], [-8.4, -1.63, 9.24], [-2.92, -0.18, 9.27], [-7.62, -0.27, 9.18], [1.28, -7.39, 9.82], [-6.31, -3.4, 9.81], [-1.59, -0.31, 10.35], [-6.57, -0.41, 10.3], [1.24, -6.17, 11.04], [-6.03, -1.94, 10.99], [2.77, -5.96, 11.83], [-4.55, -1.75, 11.82], [0.22, -6.67, 12.34], [-7.14, -2.45, 12.26], [3.71, -6.5, 12.9], [-1.18, -6.51, 12.92], [3.24, -7.86, 13.44], [-1.66, -7.86, 13.44], [-3.6, -1.27, 14.07], [-8.49, -1.27, 14.07], [-2.63, 0.0, 14.74], [-7.53, 0.0, 14.74], [1.29, -7.2, 15.41], [-6.05, -2.96, 15.41], [-1.66, -0.62, 16.04], [-6.55, -0.62, 16.04], [1.32, -6.19, 16.56], [-6.02, -1.95, 16.56], [2.74, -5.98, 17.07], [-4.6, -1.74, 17.07], [0.46, -6.72, 17.7], [-6.88, -2.48, 17.7], [3.76, -6.52, 18.37], [-1.13, -6.52, 18.37], [3.14, -7.99, 19.04], [-1.75, -7.99, 19.04], [-3.53, -1.12, 19.67], [-8.42, -1.12, 19.67], [-2.64, -0.0, 20.18], [-7.53, -0.0, 20.18], [1.36, -7.35, 20.69], [-5.98, -3.11, 20.69], [-1.75, -0.48, 21.33], [-6.64, -0.48, 21.33], [1.32, -6.19, 22.0], [-6.02, -1.95, 22.0], [2.9, -5.99, 22.67], [-4.43, -1.76, 22.67], [0.29, -6.73, 23.3], [-7.04, -2.49, 23.3], [-5.99, -6.44, 23.83], [-1.12, -6.5, 23.81], [3.35, -7.7, 24.56], [-1.65, -7.79, 24.45], [-3.43, -1.0, 24.83], [-8.5, -1.02, 24.91], [2.41, -8.43, 25.85], [-2.76, -8.17, 25.74], [1.69, -7.06, 26.71], [-6.32, -2.65, 26.07], [-1.42, -0.75, 27.12], [-6.93, -0.49, 27.16], [1.87, -5.68, 27.36], [-6.0, -1.69, 27.22], [-6.55, -5.09, 27.24], [-4.49, -1.34, 27.18], [1.25, -5.65, 28.8], [-5.95, -2.52, 28.55], [-0.17, -4.59, 28.45], [0.02, -8.22, 52.62], [-6.5, -0.69, 51.08], [0.02, -8.22, 49.54], [-6.51, -0.7, 46.49], [0.01, -8.23, 44.95], [-6.51, -0.7, 43.42], [0.02, -8.23, 40.33], [-6.5, -0.7, 38.79], [0.02, -8.23, 37.26], [-8.13, -1.66, 34.26], [-6.51, -0.71, 32.72], [-8.15, -1.63, 31.19], [-3.24, -8.22, 52.62], [0.02, -0.69, 51.08], [-3.24, -8.22, 49.54], [0.01, -0.7, 46.49], [-3.25, -8.23, 44.95], [0.01, -0.7, 43.42], [-3.24, -8.23, 40.33], [0.02, -0.7, 38.79], [-3.24, -8.23, 37.26], [-1.61, -1.65, 34.3], [0.02, -0.7, 32.76], [-1.61, -1.61, 31.23], [3.28, -8.22, 52.62], [-3.24, -0.69, 51.08], [3.28, -8.22, 49.54], [-3.25, -0.7, 46.49], [3.28, -8.23, 44.95], [-3.25, -0.7, 43.42], [3.28, -8.23, 40.33], [-3.24, -0.7, 38.79], [3.28, -8.23, 37.26], [-4.89, -1.64, 34.27], [-3.24, -0.7, 32.76], [-4.85, -1.64, 31.21], [-1.61, -5.4, 52.62], [-3.24, -6.34, 51.08], [-1.61, -5.4, 49.54], [-3.25, -6.35, 46.49], [-1.62, -5.41, 44.95], [-3.25, -6.35, 43.42], [-1.61, -5.41, 40.33], [-3.24, -6.35, 38.79], [-1.61, -5.41, 37.26], [-4.88, -7.28, 34.29], [-3.26, -6.36, 32.73], [-4.89, -7.31, 31.22], [-4.87, -5.4, 52.62], [3.28, -6.34, 51.08], [-4.87, -5.4, 49.54], [3.28, -6.35, 46.49], [-4.88, -5.41, 44.95], [3.27, -6.35, 43.42], [-4.88, -5.41, 40.33], [3.28, -6.35, 38.79], [-4.87, -5.41, 37.26], [1.63, -7.28, 34.28], [3.27, -6.36, 32.74], [1.65, -7.32, 31.21], [1.65, -5.4, 52.62], [0.02, -6.34, 51.08], [1.65, -5.4, 49.54], [0.01, -6.35, 46.49], [1.64, -5.41, 44.95], [0.01, -6.35, 43.42], [1.65, -5.41, 40.33], [0.02, -6.35, 38.79], [1.65, -5.41, 37.26], [-1.62, -7.29, 34.25], [0.0, -6.37, 32.71], [-1.64, -7.3, 31.18], [-3.24, -2.58, 52.62], [-4.87, -3.52, 51.08], [-3.24, -2.57, 49.54], [-4.88, -3.53, 46.49], [-3.25, -2.58, 44.95], [-4.88, -3.53, 43.42], [-3.24, -2.58, 40.33], [-4.87, -3.52, 38.79], [-3.24, -2.58, 37.26], [-6.53, -4.46, 34.26], [-4.89, -3.53, 32.74], [-6.5, -4.48, 31.19], [-6.5, -2.58, 52.62], [1.65, -3.52, 51.08], [-6.5, -2.57, 49.54], [1.64, -3.53, 46.49], [-6.51, -2.58, 44.95], [1.64, -3.53, 43.42], [-6.51, -2.58, 40.33], [1.65, -3.52, 38.79], [-6.5, -2.58, 37.26], [0.01, -4.47, 34.23], [1.65, -3.52, 32.7], [-0.03, -4.47, 31.18], [0.02, -2.58, 52.62], [-1.61, -3.52, 51.08], [0.02, -2.57, 49.54], [-1.62, -3.53, 46.49], [0.01, -2.58, 44.95], [-1.62, -3.53, 43.42], [0.02, -2.58, 40.33], [-1.61, -3.52, 38.79], [0.02, -2.58, 37.26], [-3.26, -4.47, 34.26], [-1.64, -3.5, 32.74], [-3.26, -4.46, 31.21]], "relaxed_positions_A": [[1.74, -3.34, 9.2], [0.48, -3.97, 8.12], [-4.81, -4.04, 7.86], [-1.26, -5.64, 9.21], [-5.96, -5.86, 9.24], [-0.47, -4.42, 9.27], [-5.18, -4.5, 9.18], [-1.17, -3.16, 9.82], [-3.87, -7.63, 9.81], [0.85, -4.55, 10.35], [-4.12, -4.65, 10.3], [-1.2, -1.93, 11.04], [-3.58, -6.18, 10.99], [0.33, -1.72, 11.83], [-2.1, -5.99, 11.82], [-2.23, -2.43, 12.34], [-4.7, -6.68, 12.26], [1.26, -2.26, 12.9], [-3.62, -2.27, 12.92], [0.79, -3.62, 13.44], [-4.1, -3.62, 13.44], [-1.15, -5.51, 14.07], [-6.05, -5.51, 14.07], [-0.19, -4.24, 14.74], [-5.08, -4.24, 14.74], [-1.15, -2.96, 15.41], [-3.6, -7.2, 15.41], [0.79, -4.85, 16.04], [-4.1, -4.85, 16.04], [-1.13, -1.95, 16.56], [-3.57, -6.19, 16.56], [0.29, -1.74, 17.07], [-2.15, -5.98, 17.07], [-1.99, -2.48, 17.7], [-4.43, -6.72, 17.7], [1.32, -2.28, 18.37], [-3.57, -2.28, 18.37], [0.7, -3.76, 19.04], [-4.2, -3.76, 19.04], [-1.08, -5.36, 19.67], [-5.98, -5.36, 19.67], [-0.19, -4.24, 20.18], [-5.08, -4.24, 20.18], [-1.08, -3.11, 20.69], [-3.53, -7.35, 20.69], [0.7, -4.72, 21.33], [-4.2, -4.72, 21.33], [-1.13, -1.95, 22.0], [-3.57, -6.19, 22.0], [0.46, -1.76, 22.67], [-1.99, -5.99, 22.67], [-2.15, -2.49, 23.3], [-4.6, -6.73, 23.3], [-8.43, -2.13, 23.84], [-3.56, -2.17, 23.87], [0.81, -3.41, 24.44], [-4.11, -3.37, 24.63], [-1.17, -5.42, 24.88], [-5.97, -5.24, 24.75], [-0.34, -4.07, 25.49], [-5.32, -4.11, 25.83], [-1.48, -3.03, 26.29], [-3.27, -6.61, 26.43], [0.68, -4.73, 26.77], [-4.01, -4.31, 27.2], [-1.38, -2.2, 27.59], [-3.21, -5.7, 27.69], [-0.16, -2.75, 28.36], [-1.74, -5.25, 27.99], [-2.53, -2.48, 28.58], [-3.9, -6.22, 28.88], [-4.17, -2.79, 28.22], [4.19, -7.57, 9.2], [2.93, -8.21, 8.12], [-2.36, -8.27, 7.86], [-3.71, -1.41, 9.21], [-8.4, -1.63, 9.24], [-2.92, -0.18, 9.27], [-7.62, -0.27, 9.18], [1.28, -7.39, 9.82], [-6.31, -3.4, 9.81], [-1.59, -0.31, 10.35], [-6.57, -0.41, 10.3], [1.24, -6.17, 11.04], [-6.03, -1.94, 10.99], [2.77, -5.96, 11.83], [-4.55, -1.75, 11.82], [0.22, -6.67, 12.34], [-7.14, -2.45, 12.26], [3.71, -6.5, 12.9], [-1.18, -6.51, 12.92], [3.24, -7.86, 13.44], [-1.66, -7.86, 13.44], [-3.6, -1.27, 14.07], [-8.49, -1.27, 14.07], [-2.63, 0.0, 14.74], [-7.53, 0.0, 14.74], [1.29, -7.2, 15.41], [-6.05, -2.96, 15.41], [-1.66, -0.62, 16.04], [-6.55, -0.62, 16.04], [1.32, -6.19, 16.56], [-6.02, -1.95, 16.56], [2.74, -5.98, 17.07], [-4.6, -1.74, 17.07], [0.46, -6.72, 17.7], [-6.88, -2.48, 17.7], [3.76, -6.52, 18.37], [-1.13, -6.52, 18.37], [3.14, -7.99, 19.04], [-1.75, -7.99, 19.04], [-3.53, -1.12, 19.67], [-8.42, -1.12, 19.67], [-2.64, 0.0, 20.18], [-7.53, 0.0, 20.18], [1.36, -7.35, 20.69], [-5.98, -3.11, 20.69], [-1.75, -0.48, 21.33], [-6.64, -0.48, 21.33], [1.32, -6.19, 22.0], [-6.02, -1.95, 22.0], [2.9, -5.99, 22.67], [-4.43, -1.76, 22.67], [0.29, -6.73, 23.3], [-7.04, -2.49, 23.3], [-5.99, -6.43, 23.83], [-1.12, -6.49, 23.81], [3.35, -7.67, 24.59], [-1.63, -7.78, 24.44], [-3.42, -0.97, 24.82], [-8.48, -1.01, 24.9], [2.41, -8.41, 25.87], [-2.75, -8.16, 25.74], [1.69, -7.05, 26.73], [-6.31, -2.64, 26.07], [-1.42, -0.74, 27.13], [-6.91, -0.47, 27.17], [1.87, -5.66, 27.35], [-5.99, -1.68, 27.22], [-6.57, -5.05, 27.19], [-4.47, -1.33, 27.18], [1.28, -5.6, 28.8], [-5.94, -2.52, 28.54], [-0.17, -4.57, 28.47], [0.0, -8.23, 52.76], [-6.52, -0.7, 51.22], [0.0, -8.22, 49.68], [-6.52, -0.7, 46.62], [-0.0, -8.23, 45.09], [-6.52, -0.7, 43.55], [0.0, -8.23, 40.47], [-6.52, -0.7, 38.93], [0.0, -8.23, 37.39], [-8.13, -1.66, 34.26], [-6.52, -0.7, 32.71], [-8.16, -1.62, 31.18], [-3.26, -8.23, 52.76], [0.0, -0.7, 51.22], [-3.26, -8.22, 49.68], [-0.0, -0.7, 46.62], [-3.26, -8.23, 45.09], [-0.0, -0.7, 43.55], [-3.26, -8.23, 40.47], [0.0, -0.7, 38.93], [-3.26, -8.23, 37.39], [-1.62, -1.64, 34.3], [0.01, -0.7, 32.76], [-1.62, -1.61, 31.24], [3.27, -8.23, 52.76], [-3.26, -0.7, 51.22], [3.27, -8.22, 49.68], [-3.26, -0.7, 46.62], [3.26, -8.23, 45.09], [-3.26, -0.7, 43.55], [3.26, -8.23, 40.47], [-3.26, -0.7, 38.93], [3.26, -8.23, 37.39], [-4.9, -1.64, 34.27], [-3.25, -0.69, 32.77], [-4.85, -1.63, 31.22], [-1.63, -5.4, 52.76], [-3.26, -6.34, 51.22], [-1.63, -5.4, 49.68], [-3.26, -6.35, 46.62], [-1.63, -5.41, 45.09], [-3.26, -6.35, 43.55], [-1.63, -5.41, 40.47], [-3.26, -6.35, 38.93], [-1.63, -5.41, 37.39], [-4.89, -7.28, 34.28], [-3.27, -6.35, 32.72], [-4.91, -7.31, 31.22], [-4.89, -5.4, 52.76], [3.26, -6.34, 51.22], [-4.89, -5.4, 49.68], [3.26, -6.35, 46.62], [-4.89, -5.41, 45.09], [3.26, -6.35, 43.55], [-4.89, -5.41, 40.47], [3.27, -6.35, 38.93], [-4.89, -5.41, 37.39], [1.62, -7.27, 34.27], [3.26, -6.35, 32.74], [1.64, -7.32, 31.21], [1.63, -5.4, 52.76], [0.0, -6.34, 51.22], [1.63, -5.4, 49.68], [-0.0, -6.35, 46.62], [1.63, -5.41, 45.09], [-0.0, -6.35, 43.55], [1.63, -5.41, 40.47], [0.0, -6.35, 38.93], [1.63, -5.41, 37.39], [-1.63, -7.29, 34.24], [-0.01, -6.37, 32.7], [-1.65, -7.29, 31.17], [-3.26, -2.58, 52.76], [-4.89, -3.52, 51.22], [-3.26, -2.58, 49.68], [-4.89, -3.53, 46.62], [-3.26, -2.59, 45.09], [-4.89, -3.53, 43.55], [-3.26, -2.58, 40.47], [-4.89, -3.53, 38.93], [-3.26, -2.58, 37.39], [-6.54, -4.46, 34.26], [-4.9, -3.53, 32.74], [-6.51, -4.48, 31.18], [-6.52, -2.58, 52.76], [1.63, -3.52, 51.22], [-6.52, -2.58, 49.68], [1.63, -3.53, 46.62], [-6.52, -2.59, 45.09], [1.63, -3.53, 43.55], [-6.52, -2.58, 40.47], [1.63, -3.53, 38.93], [-6.52, -2.58, 37.39], [0.0, -4.47, 34.22], [1.64, -3.52, 32.69], [-0.05, -4.46, 31.17], [0.0, -2.58, 52.76], [-1.63, -3.52, 51.22], [0.0, -2.58, 49.68], [-1.63, -3.53, 46.62], [-0.0, -2.59, 45.09], [-1.63, -3.53, 43.55], [0.0, -2.58, 40.47], [-1.63, -3.53, 38.93], [0.0, -2.58, 37.39], [-3.27, -4.47, 34.26], [-1.65, -3.5, 32.74], [-3.28, -4.45, 31.2]], "largest_force_eV_per_A": 0.039}, "notes_on_the_results": {"warnings": ["AlPO₄'s bare levels, and so the dipole, are those of its partly filled plane, and may be far from a real surface's. So may the line-up, where the crystals hardly bond.", "The joined cell has rearranged, moving an atom of Al in AlPO₄ by 2.3 Å and an atom of S in WS₂ by 1.9 Å, and another search could end elsewhere.", "Alone, the slab of AlPO₄ has rearranged, moving an atom of Al by 2.3 Å, much as in the joined cell. Its bare levels are that slab's, and the work is measured against it.", "Alone, the slab of WS₂ has rearranged, moving an atom of W by 1.9 Å, much as in the joined cell. Its bare levels are that slab's, and the work is measured against it."]}, "run_times": ["structure search with the learned potential PET-MAD and D3 (252 atoms): 841 s on 16 vCPUs (AMD EPYC).", "r²SCAN+rVV10 potentials and edges of a bulk crystal in our DFT code, 2 runs (6 to 18 atoms): 5 to 7 s each on 16 vCPUs (AMD EPYC).", "HSE06 band edges of a bulk crystal in our DFT code, 2 runs (6 to 18 atoms): 10 to 13 s each on 16 vCPUs (AMD EPYC).", "r²SCAN+rVV10 relaxation of a slab in our DFT code, 3 runs (108 to 252 atoms): 55 to 1,201 s each on 16 vCPUs (AMD EPYC, Intel Xeon).", "r²SCAN+rVV10 single point of a slab in our DFT code (252 atoms): 461 s on 60 vCPUs (Intel Xeon).", "r²SCAN+rVV10 single point of a slab in our DFT code, 2 runs (108 to 144 atoms): 118 to 149 s each on 16 vCPUs (Intel Xeon)."]}